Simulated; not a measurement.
{"formula": "CaSb", "space_group": "P-62m", "property": "orbital make-up of the electronic states", "method": {"name": "r²SCAN+rVV10, with Löwdin's projections of the states", "program": "our DFT code", "known_error": "In our tests on 61 crystals, our DFT code and VASP agreed within 0.05 eV on a centre and 1 point on a share nine times in ten, but another choice of orbitals often changes a share by 10 to 60% of itself, and typically moves a centre by 0.1 eV, or by 0.3 for an early metal's d and 0.7 for a metal's p."}, "notes": ["Our DFT code projects the states on free atoms' orbitals, made orthogonal by Löwdin's method, and our own script averages over energy, so counts and shares are approximate.", "A shell's centre is the mean energy of the middle 80% of its filled states, over all its element's atoms, and its marks are the means around their 10% and 90% points. Its count includes its share of the bonds, so a formally empty shell has one too.", "Energies are from the Fermi level, and states are counted down to −17 eV. A shell may have gaps between its marks, so its centre is a mean and needn't be a level. Weight in a distant band can pull a mark far out, and the centre too.", "Densities of states are of both spins, and are converged to about 5%, except beside narrow peaks and in dips. Those at the Fermi level are averaged over about 0.1 eV, so beside a steep edge they take in its tail.", "The rest of the states lies in shells that aren't named, such as most elements' outer s, or in no orbital, as between the atoms. Most metals' empty p shells aren't projected on, so their neighbours' counts and shares take in part of that weight.", "The empty d shell of Ca is projected on for the shares, and not for the counts.", "The d shell of Ca is wide enough to take in part of the neighbours' states, so its weight at the Fermi level can be too high.", "These states are calculated without spin–orbit coupling, which would split Sb 5p."], "values": {"filled_shells": {"Sb 5s": {"electrons_per_atom": 1.8, "centre_eV": -8.95, "lower_mark_eV": -10.2, "upper_mark_eV": -6.3}, "Sb 5p": {"electrons_per_atom": 4.4, "centre_eV": -2.04, "lower_mark_eV": -3.9, "upper_mark_eV": -0.8}}, "states_at_the_fermi_level_per_eV_per_atom": 0.19, "mean_states_per_eV_per_atom_in_ranges_from_the_fermi_level": {"−1.5 to 0 eV": 0.58, "−0.3 to 0 eV": 0.15, "0 to 0.3 eV": 0.21, "0 to 1.5 eV": 0.24}, "shares_at_the_fermi_level_percent": {"Sb 5p": 68, "Ca 3d": 24, "Sb 5s": 6, "the rest": 2}, "states_at_the_fermi_level_per_eV_per_atom_of_its_element": {"Ca 3d": 0.091, "Sb 5s": 0.023, "Sb 5p": 0.26}}, "structure": {"cell": {"a": 8.354, "c": 6.381}, "sites": [["Ca", "3f", 0.3252, 0, 0], ["Ca", "3g", 0.6552, 0, 0.5], ["Sb", "2e", 0, 0, 0.2723], ["Sb", "4h", "1/3", "2/3", 0.2391]], "relaxed_in": "r²SCAN+rVV10", "starting_structure": "a guess, made by putting other elements into another crystal's structure, and relaxing or resizing it with learned potentials"}, "ground_state": {"method": "r²SCAN+rVV10", "program": "our DFT code", "energy_above_hull_meV_per_atom": 0, "magnetic_order": "none"}, "notes_on_the_results": {"notes": ["Within 1.5 eV of the Fermi level the density of states, per eV and atom and averaged over about 0.1 eV, is highest (1.04) at −1.40 eV. It stays above half of that from −2.23 to −0.73 eV, which reaches beyond those 1.5 eV. Within 1.5 eV of the Fermi level it is lowest (0.12) at +0.60 eV."]}, "run_times": {"this_property": ["Our DFT code, r²SCAN+rVV10 single point with density of states, 2 runs (12 atoms, 150 k-points, 891-point k-mesh for the density of states): 42 to 46 s each on 16 vCPUs.", "Of these, the runs added for the analysis of the shells (methods run: r²SCAN+rVV10) used 12 vCPU-minutes.", "Of these, the runs added for the analysis of the Fermi level (methods run: r²SCAN+rVV10) used 11 vCPU-minutes.", "A calculation may also rest on runs that weren't added for it."]}}